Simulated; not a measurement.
{"material": "F-43m BP(110) on P-3m1 SrMg₂N₂(0001)", "family": "junctions of semiconductors and insulators", "design": {"substrate": "SrMg2N2", "film": "BP", "fit": 1}, "method": "One abrupt interface between two stoichiometric slabs in vacuum, at 0 K, with the film strained to the substrate. Indices are on the axes of each space group's standard setting. Each crystal was relaxed beforehand in r²SCAN+rVV10 in VASP. The learned potential PET-MAD ranked its faces and endings, and with D3 chose the arrangement, and but for magnetic metals and some other magnets set the film's thinning and inner displacements and each slab's far face, which DFT holds as they are. r²SCAN+rVV10 in our DFT code (PAW, 480 eV, dipole correction) relaxed up to 6 Å on each side of the interface, and the same atoms of each slab alone, for up to three pairs of endings. The values are those of the pair with the highest work of separation less the cost of its two cuts, which is the potential's less what the bare slabs gain in DFT. Band edges are those of the unstrained bulk crystals in HSE06, plus any spin–orbit shift from r²SCAN in VASP, lined up by the atoms' potentials in each slab's middle, and followed to the interface along any field there.", "check_against_measurements": {"summary": "The valence offsets were compared with published measurements on 103 pairs, whatever face was measured, and the conduction offsets on 40, many of them derived from measured gaps. They were 0.91 and 0.93 eV off (root mean square). Half of the valence offsets were within 0.38 eV, but 19 missed by over 1 eV, and the worst by 3.9 eV. Sorted afterwards, those with a face that is said to be made neutral by a partly filled plane, or with a warning of a field, did no better than predicting no change, and those with a gap of over 6 eV were about 1.2 eV off. The work and the dipole are unchecked. About a fifth of the library was added after this comparison: most of its magnets, ordered alloys and semimetals, every crystal of over 24 atoms, and those with Pr, Nd or a noble gas.", "properties": {"valence offset": {"bar": "missed, with a mean error in a change of 0.92 eV, against a bar of 0.35 and 1.76 for predicting no change", "least_change_taken_as_resolved": "0.95 eV"}, "conduction offset": {"bar": "missed, with a mean error in a change of 0.70 eV, against a bar of 0.35 and 1.42 for predicting no change", "least_change_taken_as_resolved": "0.95 eV"}}}, "known_limit": "Our DFT code often warns that a k-mesh, which is shifted off Γ, lacks the crystal's symmetry. For 107 bulk crystals with that warning, the HSE06 gaps were within 0.1 eV of VASP's. Its effect on the slabs is untested.", "warnings": ["Nothing tests how far the two crystals would react in time, or whether this interface could be grown. Other faces, endings or oxygen contents can give very different values."], "caution": "Some of these results are doubtful; see the notes after them.", "substrate": {"formula": "SrMg2N2", "space_group": "P-3m1", "lattice_lengths_A": [3.603, 3.603, 6.334], "face": "(0001)", "cells_in_the_ending": 1, "outer_planes_before_relaxing": "Mg, N at 0.6 Å, Sr at 2.3 Å", "on_the_relaxed_bare_face": "each element's outermost atom lies at a depth of 0.0 Å for Mg, 0.6 Å for N and 2.3 Å for Sr", "hse06_gap_eV": 2.95, "r2scan_rvv10_gap_without_spin_orbit_coupling_eV": 2.42, "spin_orbit_coupling_included": true, "bare_ionisation_energy_eV": 3.94, "bare_electron_affinity_eV": 0.99}, "film": {"formula": "BP", "space_group": "F-43m", "lattice_lengths_A": [4.527, 4.527, 4.527], "face": "(110)", "cells_in_the_ending": 1, "outer_planes_before_relaxing": "BP, BP at 1.6 Å", "on_the_relaxed_bare_face": "each element's outermost atom lies at a depth of 0.0 Å for P and 0.5 Å for B", "note": "The lattice lengths are the unstrained crystal's, and the bare levels the strained film's.", "hse06_gap_eV": 1.95, "r2scan_rvv10_gap_without_spin_orbit_coupling_eV": 1.38, "spin_orbit_coupling_included": false, "bare_ionisation_energy_eV": 5.95, "bare_electron_affinity_eV": 4.0}, "fit": "4 cells of BP(110) on 5 of SrMg₂N₂(0001), with [1-10] along [1-100], in 56.2 Å² and 187 atoms; the film is strained by −0.5% and −2.5% in the plane and +0.4% along its normal", "values": {"valence_offset_eV": -0.67, "conduction_offset_eV": -1.67, "work_of_separation_J_per_m2": 0.74, "shortest_distance_across_A": 2.62, "interface_dipole_eV": 1.34, "alignment": "staggered (type II), with the lower conduction edge in BP and the higher valence edge in SrMg₂N₂"}, "standard_errors": {}, "definitions": {"valence_offset_eV": "The film's valence edge less the substrate's.", "conduction_offset_eV": "The film's conduction edge less the substrate's.", "work_of_separation_J_per_m2": "The energy to part the interface into two relaxed slabs, with the film still strained.", "shortest_distance_across_A": "The shortest distance between an atom of the substrate and one of the film.", "interface_dipole_eV": "How far joining raises the film's levels against the substrate's, from where a common vacuum level puts them."}, "search": ["the learned potential PET-MAD, with D3's dispersion, relaxed 32 placings, and has a work of separation of 1.01 J/m² for this one", "SrMg₂N₂ ends, before relaxing and in one cell of its face, in Mg, N at 0.6 Å, Sr at 2.3 Å", "BP ends, before relaxing and in one cell of its face, in BP, BP at 1.6 Å"], "other_endings": [], "bonding": "shortest distance across 2.62 Å (P–Mg, the film's atom first); contacts within 1.17 times their covalent radii and 0.7 Å of both atoms' shortest: P–Mg 7.1 per nm² at 2.62–2.89 Å", "structure": {"cell_A": [[0.0, 6.24, 0.0], [-9.007, -3.12, 0.0], [0.0, 0.0, 56.0]], "symbols": "Mg N Sr N Mg Mg N Sr N Mg Mg N Sr N Mg Mg N Sr N Mg Mg N Sr N Mg Mg N Sr N Mg Mg N Sr N Mg Mg N Sr N Mg Mg N Sr N Mg Mg N Sr N Mg Mg N Sr N Mg Mg N Sr N Mg Mg N Sr N Mg Mg N Sr N Mg Mg N Sr N Mg B P B P B P B P B P B P B P B P B P B P B P B P B P B P B P B P B P B P B P B P B P B P B P B P B P B P B P B P B P B P B P B P B P B P B P B P B P B P B P B P B P B P B P B P B P B P B P B P B P B P B P B P B P B P B P B P", "substrate_atoms": 75, "positions_from_the_learned_potential_A": [[-5.4, 1.04, 7.43], [-7.21, 2.08, 8.01], [-7.2, 0.01, 9.78], [-5.4, 1.04, 11.57], [-7.21, 2.08, 12.12], [-5.4, 1.04, 13.78], [-7.21, 2.08, 14.34], [-7.21, -0.0, 16.12], [-5.4, 1.04, 17.9], [-7.21, 2.08, 18.46], [-5.4, 1.04, 20.13], [-7.21, 2.07, 20.64], [-7.2, 0.0, 22.49], [-5.39, 1.04, 24.21], [-7.24, 2.08, 24.87], [-1.8, 1.04, 7.43], [-3.6, 2.08, 8.01], [-3.59, 0.01, 9.78], [-1.8, 1.04, 11.57], [-3.6, 2.08, 12.12], [-1.8, 1.04, 13.78], [-3.6, 2.08, 14.34], [-3.6, -0.0, 16.12], [-1.8, 1.04, 17.9], [-3.6, 2.08, 18.46], [-1.8, 1.04, 20.14], [-3.6, 2.08, 20.64], [-3.6, 0.01, 22.5], [-1.78, 1.04, 24.12], [-3.55, 2.09, 24.92], [-3.6, 4.16, 7.43], [-5.4, -1.04, 8.01], [-5.39, 3.13, 9.78], [-3.6, 4.16, 11.57], [-5.4, -1.04, 12.12], [-3.6, 4.16, 13.78], [-5.4, -1.04, 14.34], [-5.4, 3.12, 16.12], [-3.6, 4.16, 17.9], [-5.4, -1.04, 18.46], [-3.61, 4.16, 20.14], [-5.4, -1.04, 20.64], [-5.4, 3.1, 22.52], [-3.62, 4.15, 24.15], [-5.41, -1.05, 24.84], [-7.21, -2.08, 7.43], [-0.0, 2.08, 8.01], [-9.0, -3.11, 9.78], [-7.2, -2.08, 11.57], [-0.0, 2.08, 12.12], [-7.21, -2.08, 13.78], [-0.0, 2.08, 14.34], [0.0, 0.0, 16.12], [-7.21, -2.08, 17.9], [-0.0, 2.08, 18.46], [-7.2, -2.08, 20.15], [-9.01, -1.04, 20.64], [-0.0, 6.24, 22.5], [-7.2, -2.09, 24.09], [-8.95, -1.03, 24.86], [-0.0, 4.16, 7.43], [-1.8, 5.2, 8.01], [-1.79, 3.13, 9.78], [-9.0, 1.04, 11.57], [-1.8, 5.2, 12.12], [-0.0, 4.16, 13.78], [-1.8, 5.2, 14.34], [-1.8, 3.12, 16.12], [-0.0, 4.16, 17.9], [-1.8, 5.2, 18.46], [-0.0, 4.16, 20.14], [-1.8, 5.2, 20.64], [-1.8, 3.12, 22.51], [-0.01, 4.16, 24.2], [-1.85, 5.2, 24.84], [-3.51, 2.35, 48.08], [-4.46, 3.91, 48.57], [-5.51, 3.91, 46.83], [-2.12, 2.35, 46.8], [-3.26, 2.35, 45.18], [-4.4, 3.91, 45.2], [-5.51, 3.91, 43.59], [-2.14, 2.35, 43.59], [-3.25, 2.35, 41.98], [-4.39, 3.91, 41.98], [-5.51, 3.91, 40.38], [-2.14, 2.35, 40.38], [-3.25, 2.35, 38.77], [-4.39, 3.91, 38.77], [-5.51, 3.91, 37.16], [-2.14, 2.35, 37.16], [-3.25, 2.35, 35.55], [-4.39, 3.91, 35.55], [-5.51, 3.91, 33.95], [-2.14, 2.35, 33.95], [-3.25, 2.35, 32.34], [-4.39, 3.91, 32.35], [-5.51, 3.91, 30.75], [-2.14, 2.35, 30.74], [-3.25, 2.35, 29.12], [-4.38, 3.91, 29.12], [-5.72, 3.93, 27.81], [-2.2, 2.35, 27.36], [-8.01, -0.77, 48.08], [-8.96, 0.79, 48.57], [-1.0, 3.91, 46.83], [-6.62, -0.77, 46.8], [-7.76, -0.77, 45.18], [-8.9, 0.79, 45.2], [-1.0, 3.91, 43.59], [-6.64, -0.77, 43.59], [-7.76, -0.77, 41.98], [-8.9, 0.79, 41.98], [-1.0, 3.91, 40.38], [-6.64, -0.77, 40.38], [-7.76, -0.77, 38.77], [-8.9, 0.79, 38.77], [-1.0, 3.91, 37.16], [-6.64, -0.77, 37.16], [-7.76, -0.77, 35.55], [-8.9, 0.79, 35.55], [-1.0, 3.91, 33.95], [-6.64, -0.77, 33.95], [-7.76, -0.77, 32.34], [-8.89, 0.79, 32.35], [-1.0, 3.91, 30.75], [-6.64, -0.77, 30.74], [-7.75, -0.77, 29.13], [-8.88, 0.79, 29.12], [-1.22, 3.9, 27.8], [-6.71, -0.76, 27.37], [-3.51, -0.77, 48.08], [-4.46, 0.79, 48.57], [-5.51, 0.79, 46.83], [-2.12, 5.47, 46.8], [-3.26, -0.77, 45.18], [-4.4, 0.79, 45.2], [-5.51, 0.79, 43.59], [-2.14, 5.47, 43.59], [-3.25, -0.77, 41.98], [-4.39, 0.79, 41.98], [-5.51, 0.79, 40.38], [-2.14, 5.47, 40.38], [-3.25, -0.77, 38.77], [-4.39, 0.79, 38.77], [-5.51, 0.79, 37.16], [-2.14, 5.47, 37.16], [-3.25, -0.77, 35.55], [-4.39, 0.79, 35.55], [-5.51, 0.79, 33.95], [-2.14, 5.47, 33.95], [-3.25, -0.77, 32.34], [-4.39, 0.79, 32.35], [-5.51, 0.8, 30.75], [-2.14, 5.47, 30.73], [-3.27, -0.77, 29.13], [-4.37, 0.79, 29.12], [-5.72, 0.79, 27.8], [-2.17, 5.48, 27.43], [-8.01, 2.35, 48.08], [-8.96, -2.33, 48.57], [-1.0, 0.79, 46.83], [-6.62, 2.35, 46.8], [-7.76, 2.35, 45.18], [-8.9, -2.33, 45.2], [-1.0, 0.79, 43.59], [-6.64, 2.35, 43.59], [-7.76, 2.35, 41.98], [-8.9, -2.33, 41.98], [-1.0, 0.79, 40.38], [-6.64, 2.35, 40.38], [-7.76, 2.35, 38.77], [-8.9, -2.33, 38.77], [-1.0, 0.79, 37.16], [-6.64, 2.35, 37.16], [-7.76, 2.35, 35.55], [-8.9, -2.33, 35.55], [-1.0, 0.79, 33.95], [-6.64, 2.35, 33.95], [-7.76, 2.35, 32.34], [-8.89, -2.33, 32.35], [-1.0, 0.79, 30.76], [-6.65, 2.35, 30.73], [-7.76, 2.35, 29.11], [-8.87, -2.32, 29.13], [-1.22, 0.81, 27.83], [-6.68, 2.36, 27.41]], "relaxed_positions_A": [[-5.4, 1.04, 7.43], [-7.21, 2.08, 8.01], [-7.2, 0.01, 9.78], [-5.4, 1.04, 11.57], [-7.21, 2.08, 12.12], [-5.4, 1.04, 13.78], [-7.21, 2.08, 14.34], [-7.21, 0.0, 16.12], [-5.4, 1.04, 17.9], [-7.21, 2.08, 18.46], [-5.4, 1.04, 20.12], [-7.21, 2.07, 20.66], [-7.2, -0.0, 22.47], [-5.38, 1.03, 24.26], [-7.25, 2.09, 24.87], [-1.8, 1.04, 7.43], [-3.6, 2.08, 8.01], [-3.59, 0.01, 9.78], [-1.8, 1.04, 11.57], [-3.6, 2.08, 12.12], [-1.8, 1.04, 13.78], [-3.6, 2.08, 14.34], [-3.6, 0.0, 16.12], [-1.8, 1.04, 17.9], [-3.6, 2.08, 18.46], [-1.8, 1.04, 20.12], [-3.6, 2.07, 20.67], [-3.6, 0.01, 22.48], [-1.76, 1.04, 24.17], [-3.56, 2.09, 24.92], [-3.6, 4.16, 7.43], [-5.4, -1.04, 8.01], [-5.39, 3.13, 9.78], [-3.6, 4.16, 11.57], [-5.4, -1.04, 12.12], [-3.6, 4.16, 13.78], [-5.4, -1.04, 14.34], [-5.4, 3.12, 16.12], [-3.6, 4.16, 17.9], [-5.4, -1.04, 18.46], [-3.6, 4.16, 20.13], [-5.4, -1.04, 20.67], [-5.4, 3.1, 22.5], [-3.63, 4.15, 24.15], [-5.42, -1.06, 24.82], [-7.21, -2.08, 7.43], [-0.0, 2.08, 8.01], [-9.0, -3.11, 9.78], [-7.2, -2.08, 11.57], [0.0, 2.08, 12.12], [-7.21, -2.08, 13.78], [0.0, 2.08, 14.34], [0.0, 0.0, 16.12], [-7.21, -2.08, 17.9], [0.0, 2.08, 18.46], [-7.2, -2.08, 20.13], [-9.01, -1.04, 20.67], [0.0, 6.23, 22.48], [-7.2, -2.09, 24.09], [-8.95, -1.05, 24.84], [-0.0, 4.16, 7.43], [-1.8, 5.2, 8.01], [-1.79, 3.13, 9.78], [-9.0, 1.04, 11.57], [-1.8, 5.2, 12.12], [0.0, 4.16, 13.78], [-1.8, 5.2, 14.34], [-1.8, 3.12, 16.12], [0.0, 4.16, 17.9], [-1.8, 5.2, 18.46], [-0.0, 4.16, 20.12], [-1.8, 5.2, 20.67], [-1.81, 3.11, 22.49], [-0.02, 4.14, 24.22], [-1.85, 5.2, 24.83], [-3.49, 2.36, 48.09], [-4.45, 3.92, 48.57], [-5.49, 3.92, 46.83], [-2.11, 2.36, 46.8], [-3.24, 2.36, 45.19], [-4.38, 3.92, 45.2], [-5.49, 3.92, 43.59], [-2.13, 2.36, 43.59], [-3.24, 2.36, 41.99], [-4.38, 3.92, 41.99], [-5.49, 3.92, 40.38], [-2.13, 2.36, 40.38], [-3.24, 2.36, 38.77], [-4.38, 3.92, 38.77], [-5.49, 3.92, 37.16], [-2.13, 2.36, 37.16], [-3.24, 2.36, 35.56], [-4.38, 3.92, 35.56], [-5.49, 3.92, 33.95], [-2.13, 2.36, 33.95], [-3.24, 2.36, 32.34], [-4.38, 3.92, 32.35], [-5.5, 3.92, 30.75], [-2.14, 2.36, 30.72], [-3.25, 2.36, 29.12], [-4.38, 3.92, 29.12], [-5.75, 3.94, 27.82], [-2.22, 2.36, 27.36], [-8.0, -0.76, 48.09], [-8.95, 0.8, 48.57], [-0.99, 3.92, 46.83], [-6.61, -0.76, 46.8], [-7.75, -0.76, 45.19], [-8.89, 0.8, 45.2], [-0.99, 3.92, 43.59], [-6.63, -0.76, 43.59], [-7.75, -0.76, 41.99], [-8.88, 0.8, 41.99], [-0.99, 3.92, 40.38], [-6.63, -0.76, 40.38], [-7.75, -0.76, 38.77], [-8.88, 0.8, 38.77], [-0.99, 3.92, 37.16], [-6.63, -0.76, 37.16], [-7.75, -0.76, 35.56], [-8.88, 0.8, 35.56], [-0.99, 3.92, 33.95], [-6.63, -0.76, 33.95], [-7.75, -0.76, 32.34], [-8.88, 0.8, 32.34], [-1.0, 3.92, 30.74], [-6.63, -0.76, 30.73], [-7.75, -0.76, 29.13], [-8.88, 0.79, 29.11], [-1.22, 3.91, 27.79], [-6.73, -0.75, 27.37], [-3.49, -0.76, 48.09], [-4.45, 0.8, 48.57], [-5.49, 0.8, 46.83], [-2.11, 5.48, 46.8], [-3.24, -0.76, 45.19], [-4.38, 0.8, 45.2], [-5.49, 0.8, 43.59], [-2.13, 5.48, 43.59], [-3.24, -0.76, 41.99], [-4.38, 0.8, 41.99], [-5.49, 0.8, 40.38], [-2.13, 5.48, 40.38], [-3.24, -0.76, 38.77], [-4.38, 0.8, 38.77], [-5.49, 0.8, 37.16], [-2.13, 5.48, 37.16], [-3.24, -0.76, 35.56], [-4.38, 0.8, 35.56], [-5.49, 0.8, 33.95], [-2.13, 5.48, 33.95], [-3.24, -0.76, 32.34], [-4.38, 0.8, 32.34], [-5.5, 0.81, 30.74], [-2.14, 5.48, 30.72], [-3.27, -0.76, 29.13], [-4.38, 0.8, 29.12], [-5.72, 0.8, 27.78], [-2.19, 5.49, 27.43], [-8.0, 2.36, 48.09], [-8.95, -2.32, 48.57], [-0.99, 0.8, 46.83], [-6.61, 2.36, 46.8], [-7.75, 2.36, 45.19], [-8.89, -2.32, 45.2], [-0.99, 0.8, 43.59], [-6.63, 2.36, 43.59], [-7.75, 2.36, 41.99], [-8.88, -2.32, 41.99], [-0.99, 0.8, 40.38], [-6.63, 2.36, 40.38], [-7.75, 2.36, 38.77], [-8.88, -2.32, 38.77], [-0.99, 0.8, 37.16], [-6.63, 2.36, 37.16], [-7.75, 2.36, 35.56], [-8.88, -2.32, 35.56], [-0.99, 0.8, 33.95], [-6.63, 2.36, 33.95], [-7.75, 2.36, 32.34], [-8.88, -2.32, 32.34], [-1.0, 0.8, 30.75], [-6.64, 2.36, 30.72], [-7.77, 2.36, 29.12], [-8.88, -2.31, 29.13], [-1.23, 0.81, 27.82], [-6.7, 2.37, 27.41]], "largest_force_eV_per_A": 0.028}, "notes_on_the_results": {"warnings": ["The slab of BP carries a field, by which its levels are put 0.13 eV lower at the interface than in its middle. The values are less sure for that.", "The joined cell has next to no gap in r²SCAN, so the offsets depend on how the states there are filled."]}, "run_times": ["structure search with the learned potential PET-MAD and D3 (187 atoms): 453 s on 16 vCPUs (AMD EPYC).", "r²SCAN+rVV10 potentials and edges of a bulk crystal in our DFT code, 2 runs (2 to 5 atoms): 6 s each on 16 vCPUs (AMD EPYC, Intel Xeon).", "HSE06 band edges of a bulk crystal in our DFT code, 2 runs (2 to 5 atoms): 7 to 9 s each on 16 vCPUs (Intel Xeon).", "r²SCAN+rVV10 relaxation of a slab in our DFT code, 3 runs (75 to 187 atoms): 52 to 402 s each on 16 vCPUs (AMD EPYC, Intel Xeon).", "r²SCAN+rVV10 single point of a slab in our DFT code, 3 runs (75 to 187 atoms): 23 to 386 s each on 16 vCPUs (AMD EPYC, Intel Xeon)."]}